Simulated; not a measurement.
{"material": "Fm-3m K₂Se(110) on Pbam Bi₂Al₄O₉(001)", "family": "junctions of semiconductors and insulators", "design": {"substrate": "Bi2Al4O9", "film": "K2Se", "fit": 1}, "method": "One abrupt interface between two stoichiometric slabs in vacuum, at 0 K, with the film strained to the substrate. Indices are on the axes of each space group's standard setting. Each crystal was relaxed beforehand in r²SCAN+rVV10 in VASP. The learned potential PET-MAD ranked its faces and endings, and with D3 chose the arrangement, and but for magnetic metals and some other magnets set the film's thinning and inner displacements and each slab's far face, which DFT holds as they are. r²SCAN+rVV10 in our DFT code (PAW, 480 eV, dipole correction) relaxed up to 6 Å on each side of the interface, and the same atoms of each slab alone, for up to three pairs of endings. The values are those of the pair with the highest work of separation less the cost of its two cuts, which is the potential's less what the bare slabs gain in DFT. Band edges are those of the unstrained bulk crystals in HSE06, plus any spin–orbit shift from r²SCAN in VASP, lined up by the atoms' potentials in each slab's middle, and followed to the interface along any field there.", "check_against_measurements": {"summary": "The valence offsets were compared with published measurements on 103 pairs, whatever face was measured, and the conduction offsets on 40, many of them derived from measured gaps. They were 0.91 and 0.93 eV off (root mean square). Half of the valence offsets were within 0.38 eV, but 19 missed by over 1 eV, and the worst by 3.9 eV. Sorted afterwards, those with a face that is said to be made neutral by a partly filled plane, or with a warning of a field, did no better than predicting no change, and those with a gap of over 6 eV were about 1.2 eV off. The work and the dipole are unchecked. About a fifth of the library was added after this comparison: most of its magnets, ordered alloys and semimetals, every crystal of over 24 atoms, and those with Pr, Nd or a noble gas.", "properties": {"valence offset": {"bar": "missed, with a mean error in a change of 0.92 eV, against a bar of 0.35 and 1.76 for predicting no change", "least_change_taken_as_resolved": "0.95 eV"}, "conduction offset": {"bar": "missed, with a mean error in a change of 0.70 eV, against a bar of 0.35 and 1.42 for predicting no change", "least_change_taken_as_resolved": "0.95 eV"}}}, "known_limit": "Our DFT code often warns that a k-mesh, which is shifted off Γ, lacks the crystal's symmetry. For 107 bulk crystals with that warning, the HSE06 gaps were within 0.1 eV of VASP's. Its effect on the slabs is untested.", "warnings": ["Only those faces of Bi₂Al₄O₉ that have small cells were tried, so it may have one of lower energy.", "Nothing tests how far the two crystals would react in time, or whether this interface could be grown. Other faces, endings or oxygen contents can give very different values."], "caution": "Some of these results are doubtful; see the notes after them.", "substrate": {"formula": "Bi2Al4O9", "space_group": "Pbam", "lattice_lengths_A": [7.695, 8.102, 5.677], "face": "(001)", "cells_in_the_ending": 1, "outer_planes_before_relaxing": "Bi₂O₂, Al₂O₄ at 1.4 Å, Al₄O₆ at 2.8 Å (the cut goes through a plane of Bi₄O₄, and leaves it partly filled, with Bi₂O₂)", "on_the_relaxed_bare_face": "each element's outermost atom lies at a depth of 0.0 Å for O, 0.1 Å for Bi and 1.6 Å for Al", "hse06_gap_eV": 3.86, "r2scan_rvv10_gap_without_spin_orbit_coupling_eV": 3.17, "spin_orbit_coupling_included": true, "bare_ionisation_energy_eV": 5.94, "bare_electron_affinity_eV": 2.08}, "film": {"formula": "K2Se", "space_group": "Fm-3m", "lattice_lengths_A": [7.636, 7.636, 7.636], "face": "(110)", "cells_in_the_ending": 1, "outer_planes_before_relaxing": "K₂Se, K₂Se at 2.7 Å", "on_the_relaxed_bare_face": "each element's outermost atom lies at a depth of 0.0 Å for K and 0.1 Å for Se", "note": "The lattice lengths are the unstrained crystal's, and the bare levels the strained film's.", "hse06_gap_eV": 2.96, "r2scan_rvv10_gap_without_spin_orbit_coupling_eV": 2.48, "spin_orbit_coupling_included": true, "bare_ionisation_energy_eV": 4.5, "bare_electron_affinity_eV": 1.54}, "fit": "3 cells of K₂Se(110) on 2 of Bi₂Al₄O₉(001), with [001] along [100], in 124.7 Å² and 303 atoms; the film is strained by +0.8% and +0.0% in the plane and −0.3% along its normal", "values": {"valence_offset_eV": 1.06, "conduction_offset_eV": 0.17, "work_of_separation_J_per_m2": 0.41, "shortest_distance_across_A": 2.59, "interface_dipole_eV": -0.38, "alignment": "staggered (type II), with the lower conduction edge in Bi₂Al₄O₉ and the higher valence edge in K₂Se"}, "standard_errors": {}, "definitions": {"valence_offset_eV": "The film's valence edge less the substrate's.", "conduction_offset_eV": "The film's conduction edge less the substrate's.", "work_of_separation_J_per_m2": "The energy to part the interface into two relaxed slabs, with the film still strained.", "shortest_distance_across_A": "The shortest distance between an atom of the substrate and one of the film.", "interface_dipole_eV": "How far joining raises the film's levels against the substrate's, from where a common vacuum level puts them."}, "search": ["the learned potential PET-MAD, with D3's dispersion, relaxed 32 placings, and has a work of separation of 0.47 J/m² for this one", "Bi₂Al₄O₉ ends, before relaxing and in one cell of its face, in Bi₂O₂, Al₂O₄ at 1.4 Å, Al₄O₆ at 2.8 Å (the cut goes through a plane of Bi₄O₄, and leaves it partly filled, with Bi₂O₂)", "K₂Se ends, before relaxing and in one cell of its face, in K₂Se, K₂Se at 2.7 Å"], "other_endings": [], "bonding": "shortest distance across 2.59 Å (K–O, the film's atom first); contacts within 1.17 times their covalent radii and 0.7 Å of both atoms' shortest: K–O 5.6 per nm² at 2.59–3.14 Å, Se–Bi 2.4 per nm² at 2.88–2.99 Å, K–Al 1.6 per nm² at 3.32–3.73 Å", "structure": {"cell_A": [[7.695, 0.0, 0.0], [0.0, 16.203, 0.0], [0.0, 0.0, 56.0]], "symbols": "Bi Bi O O O O O O Al Al Al Al Al Al O O O O O O Al Al O O O O Bi Bi Bi Bi O O O O O O O O Al Al Al Al Al Al O O O O O O Al Al O O O O Bi Bi Bi Bi O O O O O O O O Al Al Al Al Al Al O O O O O O Al Al O O O O Bi Bi Bi Bi O O O O O O O O Al Al Al Al Al Al O O O O O O Al Al O O O O Bi Bi O O Bi Bi O O O O O O Al Al Al Al Al Al O O O O O O Al Al O O O O Bi Bi Bi Bi O O O O O O O O Al Al Al Al Al Al O O O O O O Al Al O O O O Bi Bi Bi Bi O O O O O O O O Al Al Al Al Al Al O O O O O O Al Al O O O O Bi Bi Bi Bi O O O O O O O O Al Al Al Al Al Al O O O O O O Al Al O O O O Bi Bi O O K K Se K K Se K K Se K K Se K K Se K K Se K K Se K K Se K K Se K K Se K K Se K K Se K K Se K K Se K K Se K K Se K K Se K K Se K K Se K K Se K K Se", "substrate_atoms": 240, "positions_from_the_learned_potential_A": [[6.68, 5.65, 7.62], [4.87, 1.59, 7.62], [6.65, 7.71, 7.5], [4.89, 3.66, 7.5], [6.57, 1.71, 8.92], [0.59, 6.31, 8.89], [4.98, 5.76, 8.92], [3.26, 2.25, 8.89], [7.45, 0.03, 9.06], [4.09, 4.07, 9.06], [6.63, 2.75, 10.39], [1.17, 5.35, 10.28], [2.68, 1.3, 10.28], [4.91, 6.8, 10.39], [0.11, 4.0, 10.53], [3.73, 16.15, 10.53], [6.52, 7.49, 10.46], [1.0, 0.72, 10.19], [2.84, 4.77, 10.19], [5.02, 3.43, 10.46], [0.0, 0.01, 11.72], [3.84, 4.06, 11.72], [1.03, 6.47, 11.69], [6.77, 1.68, 11.8], [2.82, 2.42, 11.68], [4.78, 5.73, 11.8], [6.41, 5.39, 13.17], [1.28, 2.71, 13.17], [2.56, 6.76, 13.17], [5.13, 1.34, 13.17], [6.59, 7.55, 13.17], [1.1, 0.55, 13.17], [2.75, 4.61, 13.17], [4.95, 3.5, 13.17], [6.72, 1.67, 14.59], [0.97, 6.43, 14.59], [4.82, 5.72, 14.59], [2.87, 2.38, 14.59], [0.0, 0.0, 14.65], [3.85, 4.05, 14.65], [6.55, 2.74, 16.01], [1.14, 5.36, 16.01], [2.7, 1.31, 16.01], [4.99, 6.79, 16.01], [0.0, 4.05, 16.01], [3.85, 0.0, 16.01], [6.64, 7.4, 16.01], [1.06, 0.71, 16.01], [2.79, 4.76, 16.01], [4.91, 3.34, 16.01], [0.0, 0.0, 17.37], [3.85, 4.05, 17.37], [0.97, 6.43, 17.43], [6.72, 1.67, 17.43], [2.87, 2.38, 17.43], [4.82, 5.72, 17.43], [6.41, 5.39, 18.85], [1.28, 2.71, 18.85], [2.56, 6.76, 18.85], [5.13, 1.34, 18.85], [6.59, 7.55, 18.85], [1.1, 0.55, 18.85], [2.75, 4.61, 18.85], [4.95, 3.5, 18.85], [6.72, 1.67, 20.27], [0.97, 6.43, 20.27], [4.82, 5.72, 20.27], [2.87, 2.38, 20.27], [0.0, 0.0, 20.33], [3.85, 4.05, 20.33], [6.55, 2.74, 21.69], [1.14, 5.36, 21.69], [2.7, 1.31, 21.69], [4.99, 6.79, 21.69], [0.0, 4.05, 21.69], [3.85, 0.0, 21.69], [6.64, 7.4, 21.69], [1.06, 0.71, 21.69], [2.79, 4.76, 21.69], [4.91, 3.34, 21.69], [0.0, 0.0, 23.05], [3.85, 4.05, 23.05], [0.97, 6.43, 23.11], [6.72, 1.67, 23.11], [2.87, 2.38, 23.11], [4.82, 5.72, 23.11], [6.41, 5.37, 24.53], [1.35, 2.7, 24.59], [2.55, 6.75, 24.55], [5.12, 1.33, 24.48], [6.58, 7.53, 24.55], [1.08, 0.56, 24.5], [2.78, 4.59, 24.55], [4.97, 3.48, 24.55], [6.62, 1.62, 26.01], [0.93, 6.43, 25.96], [4.89, 5.65, 26.05], [3.01, 2.29, 25.96], [7.67, 16.2, 25.93], [3.89, 4.04, 26.03], [6.51, 2.72, 27.44], [1.05, 5.36, 27.38], [2.79, 1.31, 27.44], [5.0, 6.77, 27.47], [7.61, 4.06, 27.32], [3.77, 16.04, 27.64], [6.7, 7.38, 27.52], [1.16, 0.67, 27.19], [2.66, 4.67, 27.29], [4.86, 3.34, 27.55], [0.21, 0.01, 28.54], [3.61, 4.07, 28.7], [1.07, 6.46, 28.84], [6.97, 1.68, 28.83], [2.78, 2.36, 28.85], [4.45, 5.84, 28.9], [0.89, 2.44, 30.12], [2.61, 6.52, 30.28], [1.1, 0.35, 30.06], [2.94, 4.43, 30.37], [6.68, 13.75, 7.62], [4.87, 9.7, 7.62], [6.65, 15.81, 7.5], [4.89, 11.76, 7.5], [6.57, 9.82, 8.92], [0.59, 14.41, 8.89], [4.98, 13.86, 8.92], [3.26, 10.35, 8.89], [7.45, 8.13, 9.06], [4.09, 12.18, 9.06], [6.63, 10.85, 10.39], [1.17, 13.45, 10.28], [2.68, 9.4, 10.28], [4.91, 14.9, 10.39], [0.11, 12.1, 10.53], [3.73, 8.05, 10.53], [6.52, 15.59, 10.46], [1.0, 8.82, 10.19], [2.84, 12.87, 10.19], [5.02, 11.53, 10.46], [0.0, 8.11, 11.72], [3.84, 12.16, 11.72], [1.03, 14.57, 11.69], [6.77, 9.78, 11.8], [2.82, 10.52, 11.68], [4.78, 13.83, 11.8], [6.41, 13.49, 13.17], [1.28, 10.82, 13.17], [2.56, 14.87, 13.17], [5.13, 9.44, 13.17], [6.59, 15.65, 13.17], [1.1, 8.66, 13.17], [2.75, 12.71, 13.17], [4.95, 11.6, 13.17], [6.72, 9.77, 14.59], [0.97, 14.53, 14.59], [4.82, 13.82, 14.59], [2.87, 10.48, 14.59], [0.0, 8.1, 14.65], [3.85, 12.15, 14.65], [6.55, 10.84, 16.01], [1.14, 13.47, 16.01], [2.7, 9.41, 16.01], [4.99, 14.89, 16.01], [0.0, 12.15, 16.01], [3.85, 8.1, 16.01], [6.64, 15.5, 16.01], [1.06, 8.81, 16.01], [2.79, 12.86, 16.01], [4.91, 11.45, 16.01], [0.0, 8.1, 17.37], [3.85, 12.15, 17.37], [0.97, 14.53, 17.43], [6.72, 9.77, 17.43], [2.87, 10.48, 17.43], [4.82, 13.82, 17.43], [6.41, 13.49, 18.85], [1.28, 10.82, 18.85], [2.56, 14.87, 18.85], [5.13, 9.44, 18.85], [6.59, 15.65, 18.85], [1.1, 8.66, 18.85], [2.75, 12.71, 18.85], [4.95, 11.6, 18.85], [6.72, 9.77, 20.27], [0.97, 14.53, 20.27], [4.82, 13.82, 20.27], [2.87, 10.48, 20.27], [0.0, 8.1, 20.33], [3.85, 12.15, 20.33], [6.55, 10.84, 21.69], [1.14, 13.47, 21.69], [2.7, 9.41, 21.69], [4.99, 14.89, 21.69], [0.0, 12.15, 21.69], [3.85, 8.1, 21.69], [6.64, 15.5, 21.69], [1.06, 8.81, 21.69], [2.79, 12.86, 21.69], [4.91, 11.45, 21.69], [0.0, 8.1, 23.05], [3.85, 12.15, 23.05], [0.97, 14.53, 23.11], [6.72, 9.77, 23.11], [2.87, 10.48, 23.11], [4.82, 13.82, 23.11], [6.42, 13.46, 24.47], [1.3, 10.79, 24.53], [2.55, 14.86, 24.51], [5.11, 9.4, 24.51], [6.58, 15.63, 24.51], [1.09, 8.65, 24.52], [2.77, 12.72, 24.5], [4.96, 11.59, 24.52], [6.67, 9.71, 25.98], [0.91, 14.5, 25.9], [4.88, 13.82, 25.96], [2.92, 10.5, 25.92], [7.68, 8.1, 26.0], [3.87, 12.16, 25.95], [6.5, 10.79, 27.38], [1.09, 13.42, 27.29], [2.83, 9.42, 27.34], [5.06, 14.82, 27.42], [0.01, 12.07, 27.33], [3.94, 8.11, 27.13], [6.67, 15.5, 27.42], [1.17, 8.82, 27.27], [2.74, 12.85, 27.26], [4.9, 11.48, 27.39], [0.21, 8.19, 28.64], [3.71, 12.14, 28.62], [1.08, 14.49, 28.72], [6.83, 9.81, 28.83], [2.94, 10.46, 28.8], [4.72, 13.8, 28.82], [0.92, 10.92, 29.76], [2.97, 14.84, 29.7], [0.98, 8.79, 30.19], [2.87, 12.71, 30.15], [2.08, 14.5, 48.49], [6.23, 14.5, 48.5], [0.31, 1.0, 48.35], [6.07, 0.99, 45.79], [2.25, 11.79, 45.79], [4.16, 14.5, 45.92], [2.24, 14.49, 43.15], [6.09, 14.49, 43.15], [0.32, 11.79, 43.15], [6.09, 11.79, 40.46], [2.24, 0.99, 40.46], [4.16, 14.49, 40.46], [2.24, 14.49, 37.77], [6.09, 14.49, 37.77], [0.32, 11.79, 37.77], [6.03, 11.73, 35.23], [2.06, 11.91, 35.05], [4.11, 14.38, 35.04], [4.36, 12.52, 32.29], [7.58, 14.88, 31.75], [7.61, 11.63, 32.45], [2.08, 3.7, 48.49], [6.23, 3.7, 48.5], [0.31, 6.4, 48.35], [6.07, 6.39, 45.79], [2.25, 0.99, 45.79], [4.16, 3.69, 45.92], [2.24, 3.69, 43.15], [6.09, 3.69, 43.15], [0.32, 0.99, 43.15], [6.09, 0.99, 40.46], [2.24, 6.39, 40.46], [4.16, 3.69, 40.46], [2.24, 3.69, 37.77], [6.09, 3.69, 37.77], [0.32, 0.99, 37.77], [5.89, 1.02, 35.15], [2.2, 0.86, 35.0], [4.23, 3.8, 35.23], [2.32, 3.8, 32.84], [5.79, 4.13, 31.68], [0.01, 1.74, 32.8], [2.08, 9.1, 48.49], [6.23, 9.1, 48.5], [0.31, 11.8, 48.35], [6.07, 11.79, 45.79], [2.25, 6.39, 45.79], [4.16, 9.1, 45.92], [2.24, 9.09, 43.15], [6.09, 9.09, 43.15], [0.32, 6.39, 43.15], [6.09, 6.39, 40.46], [2.24, 11.79, 40.46], [4.16, 9.09, 40.46], [2.24, 9.09, 37.77], [6.09, 9.09, 37.77], [0.32, 6.39, 37.77], [6.19, 6.41, 34.97], [2.37, 6.44, 35.22], [4.11, 9.18, 34.93], [1.82, 9.06, 32.68], [6.11, 8.81, 31.36], [0.5, 6.25, 32.42]], "relaxed_positions_A": [[6.68, 5.65, 7.62], [4.87, 1.59, 7.62], [6.65, 7.71, 7.5], [4.89, 3.66, 7.5], [6.57, 1.71, 8.92], [0.59, 6.31, 8.89], [4.98, 5.76, 8.92], [3.26, 2.25, 8.89], [7.45, 0.03, 9.06], [4.09, 4.07, 9.06], [6.63, 2.75, 10.39], [1.17, 5.35, 10.28], [2.68, 1.3, 10.28], [4.91, 6.8, 10.39], [0.11, 4.0, 10.53], [3.73, 16.15, 10.53], [6.52, 7.49, 10.46], [1.0, 0.72, 10.19], [2.84, 4.77, 10.19], [5.02, 3.43, 10.46], [0.0, 0.01, 11.72], [3.84, 4.06, 11.72], [1.03, 6.47, 11.69], [6.77, 1.68, 11.8], [2.82, 2.42, 11.68], [4.78, 5.73, 11.8], [6.41, 5.39, 13.17], [1.28, 2.71, 13.17], [2.56, 6.76, 13.17], [5.13, 1.34, 13.17], [6.59, 7.55, 13.17], [1.1, 0.55, 13.17], [2.75, 4.61, 13.17], [4.95, 3.5, 13.17], [6.72, 1.67, 14.59], [0.97, 6.43, 14.59], [4.82, 5.72, 14.59], [2.87, 2.38, 14.59], [0.0, 0.0, 14.65], [3.85, 4.05, 14.65], [6.55, 2.74, 16.01], [1.14, 5.36, 16.01], [2.7, 1.31, 16.01], [4.99, 6.79, 16.01], [0.0, 4.05, 16.01], [3.85, 0.0, 16.01], [6.64, 7.4, 16.01], [1.06, 0.71, 16.01], [2.79, 4.76, 16.01], [4.91, 3.34, 16.01], [0.0, 0.0, 17.37], [3.85, 4.05, 17.37], [0.97, 6.43, 17.43], [6.72, 1.67, 17.43], [2.87, 2.38, 17.43], [4.82, 5.72, 17.43], [6.41, 5.39, 18.85], [1.28, 2.71, 18.85], [2.56, 6.76, 18.85], [5.13, 1.34, 18.85], [6.59, 7.55, 18.85], [1.1, 0.55, 18.85], [2.75, 4.61, 18.85], [4.95, 3.5, 18.85], [6.72, 1.67, 20.27], [0.97, 6.43, 20.27], [4.82, 5.72, 20.27], [2.87, 2.38, 20.27], [0.0, 0.0, 20.33], [3.85, 4.05, 20.33], [6.55, 2.74, 21.69], [1.14, 5.36, 21.69], [2.7, 1.31, 21.69], [4.99, 6.79, 21.69], [0.0, 4.05, 21.69], [3.85, 0.0, 21.69], [6.64, 7.4, 21.69], [1.06, 0.71, 21.69], [2.79, 4.76, 21.69], [4.91, 3.34, 21.69], [0.0, 0.0, 23.05], [3.85, 4.05, 23.05], [0.97, 6.43, 23.11], [6.72, 1.67, 23.11], [2.87, 2.38, 23.11], [4.82, 5.72, 23.11], [6.41, 5.37, 24.54], [1.35, 2.7, 24.6], [2.55, 6.75, 24.56], [5.12, 1.34, 24.48], [6.58, 7.53, 24.54], [1.09, 0.55, 24.5], [2.77, 4.59, 24.55], [4.97, 3.48, 24.55], [6.62, 1.62, 26.01], [0.93, 6.43, 25.95], [4.89, 5.66, 26.04], [3.01, 2.3, 25.96], [7.67, 16.2, 25.93], [3.88, 4.04, 26.04], [6.51, 2.72, 27.43], [1.04, 5.36, 27.37], [2.79, 1.31, 27.44], [5.0, 6.78, 27.47], [7.61, 4.05, 27.24], [3.78, 16.04, 27.63], [6.69, 7.39, 27.51], [1.16, 0.67, 27.19], [2.65, 4.67, 27.3], [4.86, 3.36, 27.54], [0.2, 0.01, 28.54], [3.62, 4.09, 28.71], [1.05, 6.45, 28.83], [6.96, 1.68, 28.82], [2.8, 2.37, 28.86], [4.44, 5.85, 28.89], [0.89, 2.44, 30.11], [2.58, 6.52, 30.29], [1.1, 0.36, 30.04], [2.94, 4.43, 30.38], [6.68, 13.75, 7.62], [4.87, 9.7, 7.62], [6.65, 15.81, 7.5], [4.89, 11.76, 7.5], [6.57, 9.82, 8.92], [0.59, 14.41, 8.89], [4.98, 13.86, 8.92], [3.26, 10.35, 8.89], [7.45, 8.13, 9.06], [4.09, 12.18, 9.06], [6.63, 10.85, 10.39], [1.17, 13.45, 10.28], [2.68, 9.4, 10.28], [4.91, 14.9, 10.39], [0.11, 12.1, 10.53], [3.73, 8.05, 10.53], [6.52, 15.59, 10.46], [1.0, 8.82, 10.19], [2.84, 12.87, 10.19], [5.02, 11.53, 10.46], [0.0, 8.11, 11.72], [3.84, 12.16, 11.72], [1.03, 14.57, 11.69], [6.77, 9.78, 11.8], [2.82, 10.52, 11.68], [4.78, 13.83, 11.8], [6.41, 13.49, 13.17], [1.28, 10.82, 13.17], [2.56, 14.87, 13.17], [5.13, 9.44, 13.17], [6.59, 15.65, 13.17], [1.1, 8.66, 13.17], [2.75, 12.71, 13.17], [4.95, 11.6, 13.17], [6.72, 9.77, 14.59], [0.97, 14.53, 14.59], [4.82, 13.82, 14.59], [2.87, 10.48, 14.59], [0.0, 8.1, 14.65], [3.85, 12.15, 14.65], [6.55, 10.84, 16.01], [1.14, 13.47, 16.01], [2.7, 9.41, 16.01], [4.99, 14.89, 16.01], [0.0, 12.15, 16.01], [3.85, 8.1, 16.01], [6.64, 15.5, 16.01], [1.06, 8.81, 16.01], [2.79, 12.86, 16.01], [4.91, 11.45, 16.01], [0.0, 8.1, 17.37], [3.85, 12.15, 17.37], [0.97, 14.53, 17.43], [6.72, 9.77, 17.43], [2.87, 10.48, 17.43], [4.82, 13.82, 17.43], [6.41, 13.49, 18.85], [1.28, 10.82, 18.85], [2.56, 14.87, 18.85], [5.13, 9.44, 18.85], [6.59, 15.65, 18.85], [1.1, 8.66, 18.85], [2.75, 12.71, 18.85], [4.95, 11.6, 18.85], [6.72, 9.77, 20.27], [0.97, 14.53, 20.27], [4.82, 13.82, 20.27], [2.87, 10.48, 20.27], [0.0, 8.1, 20.33], [3.85, 12.15, 20.33], [6.55, 10.84, 21.69], [1.14, 13.47, 21.69], [2.7, 9.41, 21.69], [4.99, 14.89, 21.69], [0.0, 12.15, 21.69], [3.85, 8.1, 21.69], [6.64, 15.5, 21.69], [1.06, 8.81, 21.69], [2.79, 12.86, 21.69], [4.91, 11.45, 21.69], [0.0, 8.1, 23.05], [3.85, 12.15, 23.05], [0.97, 14.53, 23.11], [6.72, 9.77, 23.11], [2.87, 10.48, 23.11], [4.82, 13.82, 23.11], [6.42, 13.47, 24.5], [1.3, 10.79, 24.54], [2.54, 14.86, 24.52], [5.11, 9.4, 24.52], [6.58, 15.64, 24.51], [1.09, 8.65, 24.52], [2.75, 12.72, 24.51], [4.96, 11.59, 24.52], [6.67, 9.71, 25.97], [0.91, 14.5, 25.89], [4.86, 13.83, 25.96], [2.91, 10.5, 25.92], [7.68, 8.1, 26.0], [3.86, 12.16, 25.96], [6.49, 10.79, 27.38], [1.07, 13.42, 27.29], [2.83, 9.42, 27.34], [5.06, 14.82, 27.43], [-0.02, 12.07, 27.25], [3.95, 8.12, 27.08], [6.68, 15.49, 27.41], [1.16, 8.82, 27.28], [2.73, 12.84, 27.27], [4.89, 11.48, 27.38], [0.2, 8.19, 28.65], [3.72, 12.13, 28.62], [1.06, 14.48, 28.73], [6.83, 9.81, 28.83], [2.95, 10.45, 28.8], [4.71, 13.8, 28.83], [0.92, 10.92, 29.76], [2.95, 14.82, 29.72], [1.0, 8.78, 30.18], [2.88, 12.69, 30.16], [2.14, 14.51, 48.49], [6.29, 14.51, 48.5], [0.37, 1.01, 48.35], [6.13, 1.0, 45.78], [2.31, 11.81, 45.79], [4.22, 14.51, 45.92], [2.3, 14.5, 43.15], [6.15, 14.5, 43.15], [0.38, 11.8, 43.15], [6.15, 11.8, 40.46], [2.3, 1.0, 40.46], [4.23, 14.5, 40.46], [2.3, 14.5, 37.77], [6.15, 14.5, 37.77], [0.38, 11.8, 37.77], [6.08, 11.75, 35.22], [2.11, 11.91, 35.05], [4.19, 14.4, 35.01], [4.4, 12.47, 32.25], [7.56, 14.89, 31.74], [7.68, 11.61, 32.45], [2.14, 3.71, 48.49], [6.29, 3.71, 48.5], [0.37, 6.41, 48.35], [6.13, 6.4, 45.78], [2.31, 1.0, 45.79], [4.22, 3.71, 45.92], [2.3, 3.7, 43.15], [6.15, 3.7, 43.15], [0.38, 1.0, 43.15], [6.15, 1.0, 40.46], [2.3, 6.4, 40.46], [4.23, 3.7, 40.46], [2.3, 3.7, 37.77], [6.15, 3.7, 37.77], [0.38, 1.0, 37.77], [5.94, 1.03, 35.15], [2.24, 0.9, 35.0], [4.27, 3.81, 35.19], [2.3, 3.82, 32.85], [5.73, 4.12, 31.79], [0.04, 1.72, 32.76], [2.14, 9.11, 48.49], [6.29, 9.11, 48.5], [0.37, 11.81, 48.35], [6.13, 11.81, 45.78], [2.31, 6.41, 45.79], [4.22, 9.11, 45.92], [2.3, 9.1, 43.15], [6.15, 9.1, 43.15], [0.38, 6.4, 43.15], [6.15, 6.4, 40.46], [2.3, 11.8, 40.46], [4.23, 9.1, 40.46], [2.3, 9.1, 37.77], [6.15, 9.1, 37.77], [0.38, 6.4, 37.77], [6.21, 6.43, 35.0], [2.37, 6.44, 35.2], [4.17, 9.18, 34.91], [1.9, 9.05, 32.64], [6.16, 8.79, 31.41], [0.49, 6.27, 32.41]], "largest_force_eV_per_A": 0.047}, "notes_on_the_results": {"warnings": ["Bi₂Al₄O₉'s bare levels, and so the dipole, are those of its partly filled plane, and may be far from a real surface's. So may the line-up, where the crystals hardly bond.", "The joined cell has rearranged, moving an atom of K in K₂Se by 2.9 Å, and another search could end elsewhere."]}, "run_times": ["structure search with the learned potential PET-MAD and D3 (303 atoms): 1,431 s on 16 vCPUs (AMD EPYC).", "r²SCAN+rVV10 potentials and edges of a bulk crystal in our DFT code, 2 runs (3 to 30 atoms): 5 to 7 s each on 16 vCPUs (AMD EPYC).", "HSE06 band edges of a bulk crystal in our DFT code (30 atoms): 16 s on 60 vCPUs (AMD EPYC).", "HSE06 band edges of a bulk crystal in our DFT code (3 atoms): 11 s on 16 vCPUs (AMD EPYC).", "r²SCAN+rVV10 relaxation of a slab in our DFT code, 3 runs (63 to 303 atoms): 42 to 1,537 s each on 16 vCPUs (Intel Xeon).", "r²SCAN+rVV10 single point of a slab in our DFT code (303 atoms): 343 s on 60 vCPUs (Intel Xeon).", "r²SCAN+rVV10 single point of a slab in our DFT code, 2 runs (63 to 240 atoms): 75 to 272 s each on 16 vCPUs (Intel Xeon)."]}